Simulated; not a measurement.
{"formula": "Fr3RhO3", "space_group": "P2_1/m", "property": "orbital make-up of the electronic states", "method": {"name": "r²SCAN+rVV10, with Löwdin's projections of the states", "program": "our DFT code", "known_error": "In our tests on 61 crystals, our DFT code and VASP agreed within 0.05 eV on a centre and 1 point on a share nine times in ten, but another choice of orbitals often changes a share by 10 to 60% of itself, and typically moves a centre by 0.1 eV, or by 0.3 for an early metal's d and 0.7 for a metal's p."}, "notes": ["Our DFT code projects the states on free atoms' orbitals, made orthogonal by Löwdin's method, and our own script averages over energy, so counts and shares are approximate.", "A shell's centre is the mean energy of the middle 80% of its filled states, over all its element's atoms, and its marks are the means around their 10% and 90% points. Its count includes its share of the bonds, so a formally empty shell has one too.", "What a shell has below the lowest energy that is counted, as in the 2s bands of N, O and F, is left out, so its count can be short.", "Energies are from the valence-band top, and states are counted down to −12 eV. A shell may have gaps between its marks, so its centre is a mean and needn't be a level. Weight in a distant band can pull a mark far out, and the centre too.", "The shares of the highest filled and the lowest empty state are means over any states that are degenerate with them. Those within 0.3 eV can differ, since a flatter band nearby can outweigh that state.", "The rest of the states lies in shells that aren't named, such as most elements' outer s, or in no orbital, as between the atoms. Most metals' empty p shells aren't projected on, so their neighbours' counts and shares take in part of that weight.", "The values leave out spin–orbit coupling.", "The remaining notes are on the crystal's structure and ground state.", "Nearly all the compounds of Fr from which the hull is built are copies of like elements' compounds, so a missing competing phase is likelier than usual."], "caution": "The crystal's structure or ground state is in some doubt; see the notes after the results.", "structure": {"cell": {"a": 7.749, "b": 6.17, "c": 7.927, "beta": 101.87}, "sites": [["Fr", "2e", 0.09, 0.25, 0.3046], ["Fr", "2e", 0.621, 0.25, 0.4013], ["Fr", "2e", 0.6865, 0.25, 0.921], ["Rh", "2e", 0.2017, 0.25, 0.7839], ["O", "2e", 0.2927, 0.25, 0.0162], ["O", "2e", 0.3598, 0.25, 0.6385], ["O", "2e", 0.9646, 0.25, 0.689]], "relaxed_in": "r²SCAN+rVV10", "starting_structure": "a guess, made by putting other elements into another crystal's structure, with its cell estimated from like compounds, by learned potentials and a fit to DFT's volumes"}, "values": {"filled_shells": {"Rh 4d": {"electrons_per_atom": 7.4, "centre_eV": -3.04, "lower_mark_eV": -5.8, "upper_mark_eV": -0.2}, "O 2p": {"electrons_per_atom": 5.0, "centre_eV": -3.73, "lower_mark_eV": -6.1, "upper_mark_eV": -1.2}}, "shares_within_0.3_eV_of_the_valence_band_top_percent": {"Rh 4d": 52, "O 2p": 44, "the rest": 4}, "shares_within_0.3_eV_of_the_conduction_band_bottom_percent": {"Rh 4d": 44, "O 2p": 40, "the rest": 17}, "shares_of_the_highest_filled_state_percent": {"O 2p": 49, "Rh 4d": 48, "the rest": 3}, "shares_of_the_lowest_empty_state_percent": {"Rh 4d": 41, "O 2p": 35, "the rest": 25}}, "ground_state": {"method": "r²SCAN+rVV10", "program": "our DFT code", "energy_above_hull_meV_per_atom": 16, "magnetic_order": "none"}, "notes_on_the_results": {"notes": ["The remaining notes are on the crystal's structure and ground state.", "In our tests on compounds of Rh, Ir, Pd, Pt or Au with oxygen or a halogen, so narrow a gap in r²SCAN+rVV10 was typically 45 to 65% narrower than HSE06's, which may itself be too wide."]}, "run_times": {"this_property": ["Our DFT code, r²SCAN+rVV10 single point with density of states (14 atoms, 80 k-points, 504-point k-mesh for the density of states): 85 s on 16 vCPUs (Intel Xeon)."]}}